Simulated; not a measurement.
{"formula": "Ba2NiH6", "space_group": "Cmce", "property": "orbital make-up of the electronic states", "method": {"name": "r²SCAN, with Löwdin's projections of the states", "program": "our DFT code", "known_error": "In our tests on 61 crystals, our DFT code and VASP agreed within 0.05 eV on a centre and 1 point on a share nine times in ten, but another choice of orbitals often changes a share by 10 to 60% of itself, and typically moves a centre by 0.1 eV, or by 0.3 for an early metal's d and 0.7 for a metal's p."}, "notes": ["Our DFT code projects the states on free atoms' orbitals, made orthogonal by Löwdin's method, and our own script averages over energy, so counts and shares are approximate.", "A shell's centre is the mean energy of the middle 80% of its filled states, over all its element's atoms, and its marks are the means around their 10% and 90% points. Its count includes its share of the bonds, so a formally empty shell has one too.", "Energies are from the valence-band top, and states are counted down to −12 eV, or −17 for Ba 5p. A shell may have gaps between its marks, so its centre is a mean and needn't be a level. Weight in a distant band can pull a mark far out, and the centre too.", "The shares of the highest filled and the lowest empty state are means over any states that are degenerate with them. Those within 0.3 eV can differ, since a flatter band nearby can outweigh that state.", "The rest of the states lies in shells that aren't named, such as most elements' outer s, or in no orbital, as between the atoms. Most metals' empty p shells aren't projected on, so their neighbours' counts and shares take in part of that weight.", "The empty d shell of Ba is projected on for the shares, and not for the counts.", "The d shell of Ba is wide enough to take in part of the neighbours' states, so its weight in the filled states can be too high.", "These states are calculated without spin–orbit coupling, which would split Ba 5p.", "The remaining notes are on the crystal's structure and ground state.", "The gap in r²SCAN is typically 20 to 30% too narrow, by our tests."], "structure": {"cell": {"a": 14.641, "b": 5.801, "c": 5.801}, "sites": [["Ba", "8d", 0.3606, 0, 0], ["Ni", "4a", 0, 0, 0], ["H", "8d", 0.1045, 0, 0], ["H", "8e", 0.25, 0.2501, 0.25], ["H", "8f", 0, 0.189, 0.189]], "relaxed_in": "r²SCAN", "starting_structure": "a guess, made by putting other elements into another crystal's structure, and relaxing or resizing it with learned potentials"}, "values": {"filled_shells": {"Ba 5p": {"electrons_per_atom": 6.0, "centre_eV": -12.45, "lower_mark_eV": -12.8, "upper_mark_eV": -11.8}, "Ni 3d": {"electrons_per_atom": 8.9, "centre_eV": -1.2, "lower_mark_eV": -3.6, "upper_mark_eV": -0.3}, "H 1s": {"electrons_per_atom": 1.5, "centre_eV": -2.81, "lower_mark_eV": -5.2, "upper_mark_eV": -1.4}}, "shares_within_0.3_eV_of_the_valence_band_top_percent": {"Ni 3d": 80, "H 1s": 8, "Ba 5d": 6, "the rest": 7}, "shares_within_0.3_eV_of_the_conduction_band_bottom_percent": {"Ba 5d": 45, "Ni 3d": 30, "H 1s": 17, "the rest": 8}, "shares_of_the_highest_filled_state_percent": {"Ni 3d": 78, "H 1s": 10, "Ba 5d": 6, "the rest": 6}, "shares_of_the_lowest_empty_state_percent": {"Ba 5d": 48, "Ni 3d": 30, "H 1s": 13, "the rest": 8}}, "ground_state": {"method": "r²SCAN", "program": "our DFT code", "energy_above_hull_meV_per_atom": 0, "magnetic_order": "none"}, "notes_on_the_results": {"notes": ["The highest energy at which Ba 5p holds most of the states is −12.07 eV, and the next band begins 5.40 eV above that."]}, "run_times": {"this_property": ["Our DFT code, r²SCAN single point with density of states, 2 runs (18 atoms, 5×5×5 k-mesh, 1,210-point k-mesh for the density of states): 15 to 32 s each on 16 vCPUs.", "Of these, the runs added for the analysis of the shells (methods run: r²SCAN) used 4.0 vCPU-minutes.", "Of these, the runs added for the analysis of the band edges (methods run: r²SCAN) used 8.5 vCPU-minutes.", "A calculation may also rest on runs that weren't added for it."]}}